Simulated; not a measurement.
{"series": "On the (111) face of a fluorite difluoride, a metal atom takes 1 TMEDA", "what_changes": "the compound", "about": "These values are gathered from the members' own records, and the series may have further members that aren't given here. A pair of members is compared in the methods that have both. The methods disagree on it if two put it in opposite orders, each by more than any stated margin, and it's otherwise too close to tell if one is within that margin. Signs are counted likewise. A percentage is null where the mean size is within the margin. Agreement between methods doesn't show that they're right.", "quantities": [{"quantity": "the energy to take up the last ligand, in eV", "methods_and_checks": ["A model of a step in thermal atomic layer etching. Materials and reagents are varied systematically, so this pair needn't be a known or workable etch. Each value is the energy of its equation's right side less the left, so a large positive one is a very unfavourable step. What isn't in square brackets is a gas. Each gas is the one written molecule, though some would condense or form dimers, as those of Al and Ga do strongly. Plane-wave PAW DFT, with no zero-point terms. Learned potentials proposed the structures, r²SCAN+rVV10 converged them, and any other method is a single point on those. RPBE has no dispersion term, so can put a state that dispersion binds, as it does a large adsorbed molecule, far too high. This sort of step hasn't been checked against measurements on surfaces. With two or more ligands on the atom, one search alone can miss a far lower form. "], "members": [{"member": "BaF₂", "note": "[surface] + TMEDA → [Ba with 1 TMEDA]. TMEDA is tetramethylethylenediamine.", "r²SCAN+rVV10": -0.94, "HSE06-D3(BJ)": -1.08, "rev-vdW-DF2": -0.81, "RPBE": 0.17, "ωB97M-V": -0.97}, {"member": "CaF₂", "note": "[surface] + TMEDA → [Ca with 1 TMEDA]. TMEDA is tetramethylethylenediamine.", "r²SCAN+rVV10": -1.0, "HSE06-D3(BJ)": -1.07, "rev-vdW-DF2": -0.79, "RPBE": 0.38, "ωB97M-V": -1.0}, {"member": "CdF₂", "note": "[surface] + TMEDA → [Cd with 1 TMEDA]. TMEDA is tetramethylethylenediamine.", "r²SCAN+rVV10": -1.58, "HSE06-D3(BJ)": -1.38, "rev-vdW-DF2": -1.27, "RPBE": 0.39, "ωB97M-V": -1.51}, {"member": "PbF₂", "note": "[surface] + TMEDA → [Pb with 1 TMEDA]. TMEDA is tetramethylethylenediamine. The whole face can rebuild to a lower form. Its own record lists a doubt.", "r²SCAN+rVV10": -1.14, "HSE06-D3(BJ)": -1.14, "rev-vdW-DF2": -0.97, "RPBE": 0.2, "ωB97M-V": -1.1}, {"member": "SrF₂", "note": "[surface] + TMEDA → [Sr with 1 TMEDA]. TMEDA is tetramethylethylenediamine.", "r²SCAN+rVV10": -0.98, "HSE06-D3(BJ)": -1.1, "rev-vdW-DF2": -0.82, "RPBE": 0.24, "ωB97M-V": -1.0}], "agreement": {"margin": 0.03, "all methods but RPBE": {"on_each_member's_sign": {"agree": 5, "disagree": 0}, "on_each_pair's_order": {"agree": 7, "disagree": 0, "too_close_to_tell": 3}}, "all methods": {"on_each_member's_sign": {"agree": 0, "disagree": 5}, "on_each_pair's_order": {"agree": 2, "disagree": 5, "too_close_to_tell": 3}}, "HSE06-D3(BJ) against r²SCAN+rVV10": {"on_each_member's_sign": {"agree": 5, "disagree": 0}, "on_each_pair's_order": {"agree": 7, "disagree": 0, "too_close_to_tell": 3}, "mean_difference": -0.026, "mean_absolute_difference_as_percent_of_the_mean_size": 9.4, "mean_absolute_difference_in_changes_between_members_as_percent_of_their_mean_size": 55.6}, "rev-vdW-DF2 against r²SCAN+rVV10": {"on_each_member's_sign": {"agree": 5, "disagree": 0}, "on_each_pair's_order": {"agree": 7, "disagree": 0, "too_close_to_tell": 3}, "mean_difference": 0.196, "mean_absolute_difference_as_percent_of_the_mean_size": 17.4, "mean_absolute_difference_in_changes_between_members_as_percent_of_their_mean_size": 28.5}, "ωB97M-V against r²SCAN+rVV10": {"on_each_member's_sign": {"agree": 5, "disagree": 0}, "on_each_pair's_order": {"agree": 7, "disagree": 0, "too_close_to_tell": 3}, "mean_difference": 0.012, "mean_absolute_difference_as_percent_of_the_mean_size": 2.8, "mean_absolute_difference_in_changes_between_members_as_percent_of_their_mean_size": 18.1}, "RPBE against r²SCAN+rVV10": {"on_each_member's_sign": {"agree": 0, "disagree": 5}, "on_each_pair's_order": {"agree": 2, "disagree": 5, "too_close_to_tell": 3}, "mean_difference": 1.4, "mean_absolute_difference_as_percent_of_the_mean_size": 124.5, "mean_absolute_difference_in_changes_between_members_as_percent_of_their_mean_size": 130.6}}}, {"quantity": "the energy for the atom to leave with its ligands, in eV", "methods_and_checks": ["A model of a step in thermal atomic layer etching. Materials and reagents are varied systematically, so this pair needn't be a known or workable etch. Each value is the energy of its equation's right side less the left, so a large positive one is a very unfavourable step. What isn't in square brackets is a gas. Each gas is the one written molecule, though some would condense or form dimers, as those of Al and Ga do strongly. Plane-wave PAW DFT, with no zero-point terms. Learned potentials proposed the structures, r²SCAN+rVV10 converged them, and any other method is a single point on those. RPBE has no dispersion term, so can put a state that dispersion binds, as it does a large adsorbed molecule, far too high. This sort of step hasn't been checked against measurements on surfaces. With two or more ligands on the atom, one search alone can miss a far lower form. "], "members": [{"member": "BaF₂", "note": "[Ba with 1 TMEDA] → [vacancy] + BaF₂(TMEDA).", "r²SCAN+rVV10": 5.68, "HSE06-D3(BJ)": 5.76, "rev-vdW-DF2": 5.16, "RPBE": 3.48, "ωB97M-V": 5.89}, {"member": "CaF₂", "note": "[Ca with 1 TMEDA] → [vacancy] + CaF₂(TMEDA).", "r²SCAN+rVV10": 5.82, "HSE06-D3(BJ)": 5.78, "rev-vdW-DF2": 5.09, "RPBE": 3.12, "ωB97M-V": 5.9}, {"member": "CdF₂", "note": "[Cd with 1 TMEDA] → [vacancy] + CdF₂(TMEDA).", "r²SCAN+rVV10": 4.7, "HSE06-D3(BJ)": 4.08, "rev-vdW-DF2": 3.63, "RPBE": 1.12, "ωB97M-V": 4.6}, {"member": "PbF₂", "note": "[Pb with 1 TMEDA] → [vacancy] + PbF₂(TMEDA). The whole face can rebuild to a lower form. Its own record lists a doubt.", "r²SCAN+rVV10": 2.5, "HSE06-D3(BJ)": 2.99, "rev-vdW-DF2": 2.98, "RPBE": 2.03, "ωB97M-V": 2.58}, {"member": "SrF₂", "note": "[Sr with 1 TMEDA] → [vacancy] + SrF₂(TMEDA).", "r²SCAN+rVV10": 6.24, "HSE06-D3(BJ)": 6.27, "rev-vdW-DF2": 5.63, "RPBE": 3.87, "ωB97M-V": 6.33}], "agreement": {"margin": 0.03, "all methods but RPBE": {"on_each_member's_sign": {"agree": 5, "disagree": 0}, "on_each_pair's_order": {"agree": 9, "disagree": 1}}, "all methods": {"on_each_member's_sign": {"agree": 5, "disagree": 0}, "on_each_pair's_order": {"agree": 8, "disagree": 2}}, "HSE06-D3(BJ) against r²SCAN+rVV10": {"on_each_member's_sign": {"agree": 5, "disagree": 0}, "on_each_pair's_order": {"agree": 9, "disagree": 0, "too_close_to_tell": 1}, "mean_difference": -0.012, "mean_absolute_difference_as_percent_of_the_mean_size": 5.1, "mean_absolute_difference_in_changes_between_members_as_percent_of_their_mean_size": 27.2}, "rev-vdW-DF2 against r²SCAN+rVV10": {"on_each_member's_sign": {"agree": 5, "disagree": 0}, "on_each_pair's_order": {"agree": 9, "disagree": 1}, "mean_difference": -0.49, "mean_absolute_difference_as_percent_of_the_mean_size": 13.7, "mean_absolute_difference_in_changes_between_members_as_percent_of_their_mean_size": 38.5}, "ωB97M-V against r²SCAN+rVV10": {"on_each_member's_sign": {"agree": 5, "disagree": 0}, "on_each_pair's_order": {"agree": 9, "disagree": 0, "too_close_to_tell": 1}, "mean_difference": 0.072, "mean_absolute_difference_as_percent_of_the_mean_size": 2.2, "mean_absolute_difference_in_changes_between_members_as_percent_of_their_mean_size": 7.3}, "RPBE against r²SCAN+rVV10": {"on_each_member's_sign": {"agree": 5, "disagree": 0}, "on_each_pair's_order": {"agree": 8, "disagree": 2}, "mean_difference": -2.26, "mean_absolute_difference_as_percent_of_the_mean_size": 45.4, "mean_absolute_difference_in_changes_between_members_as_percent_of_their_mean_size": 78.1}}}, {"quantity": "the energy of the whole removal from this site, in eV", "methods_and_checks": ["A model of a step in thermal atomic layer etching. Materials and reagents are varied systematically, so this pair needn't be a known or workable etch. Each value is the energy of its equation's right side less the left, so a large positive one is a very unfavourable step. What isn't in square brackets is a gas. Each gas is the one written molecule, though some would condense or form dimers, as those of Al and Ga do strongly. Plane-wave PAW DFT, with no zero-point terms. Learned potentials proposed the structures, r²SCAN+rVV10 converged them, and any other method is a single point on those. RPBE has no dispersion term, so can put a state that dispersion binds, as it does a large adsorbed molecule, far too high. This sort of step hasn't been checked against measurements on surfaces. With two or more ligands on the atom, one search alone can miss a far lower form. "], "members": [{"member": "BaF₂", "note": "[surface] + TMEDA → [vacancy] + BaF₂(TMEDA).", "r²SCAN+rVV10": 4.73, "HSE06-D3(BJ)": 4.67, "rev-vdW-DF2": 4.35, "RPBE": 3.65, "ωB97M-V": 4.92}, {"member": "CaF₂", "note": "[surface] + TMEDA → [vacancy] + CaF₂(TMEDA).", "r²SCAN+rVV10": 4.82, "HSE06-D3(BJ)": 4.72, "rev-vdW-DF2": 4.3, "RPBE": 3.49, "ωB97M-V": 4.89}, {"member": "CdF₂", "note": "[surface] + TMEDA → [vacancy] + CdF₂(TMEDA).", "r²SCAN+rVV10": 3.12, "HSE06-D3(BJ)": 2.7, "rev-vdW-DF2": 2.36, "RPBE": 1.51, "ωB97M-V": 3.09}, {"member": "PbF₂", "note": "[surface] + TMEDA → [vacancy] + PbF₂(TMEDA). The whole face can rebuild to a lower form. Its own record lists a doubt.", "r²SCAN+rVV10": 1.36, "HSE06-D3(BJ)": 1.85, "rev-vdW-DF2": 2.01, "RPBE": 2.22, "ωB97M-V": 1.48}, {"member": "SrF₂", "note": "[surface] + TMEDA → [vacancy] + SrF₂(TMEDA).", "r²SCAN+rVV10": 5.26, "HSE06-D3(BJ)": 5.17, "rev-vdW-DF2": 4.82, "RPBE": 4.11, "ωB97M-V": 5.33}], "agreement": {"margin": 0.03, "all methods but RPBE": {"on_each_member's_sign": {"agree": 5, "disagree": 0}, "on_each_pair's_order": {"agree": 9, "disagree": 1}}, "all methods": {"on_each_member's_sign": {"agree": 5, "disagree": 0}, "on_each_pair's_order": {"agree": 8, "disagree": 2}}, "HSE06-D3(BJ) against r²SCAN+rVV10": {"on_each_member's_sign": {"agree": 5, "disagree": 0}, "on_each_pair's_order": {"agree": 10, "disagree": 0}, "mean_difference": -0.036, "mean_absolute_difference_as_percent_of_the_mean_size": 6.0, "mean_absolute_difference_in_changes_between_members_as_percent_of_their_mean_size": 19.6}, "rev-vdW-DF2 against r²SCAN+rVV10": {"on_each_member's_sign": {"agree": 5, "disagree": 0}, "on_each_pair's_order": {"agree": 9, "disagree": 1}, "mean_difference": -0.29, "mean_absolute_difference_as_percent_of_the_mean_size": 14.3, "mean_absolute_difference_in_changes_between_members_as_percent_of_their_mean_size": 31.2}, "ωB97M-V against r²SCAN+rVV10": {"on_each_member's_sign": {"agree": 5, "disagree": 0}, "on_each_pair's_order": {"agree": 9, "disagree": 0, "too_close_to_tell": 1}, "mean_difference": 0.084, "mean_absolute_difference_as_percent_of_the_mean_size": 2.5, "mean_absolute_difference_in_changes_between_members_as_percent_of_their_mean_size": 5.2}, "RPBE against r²SCAN+rVV10": {"on_each_member's_sign": {"agree": 5, "disagree": 0}, "on_each_pair's_order": {"agree": 8, "disagree": 2}, "mean_difference": -0.862, "mean_absolute_difference_as_percent_of_the_mean_size": 31.3, "mean_absolute_difference_in_changes_between_members_as_percent_of_their_mean_size": 54.6}}}, {"quantity": "the energy of the whole removal from the bulk crystal, in eV", "methods_and_checks": ["A model of a step in thermal atomic layer etching. Materials and reagents are varied systematically, so this pair needn't be a known or workable etch. Each value is the energy of its equation's right side less the left, so a large positive one is a very unfavourable step. What isn't in square brackets is a gas. Each gas is the one written molecule, though some would condense or form dimers, as those of Al and Ga do strongly. Plane-wave PAW DFT, with no zero-point terms. Learned potentials proposed the structures, r²SCAN+rVV10 converged them, and any other method is a single point on those. RPBE has no dispersion term, so can put a state that dispersion binds, as it does a large adsorbed molecule, far too high. This sort of step hasn't been checked against measurements on surfaces. With two or more ligands on the atom, one search alone can miss a far lower form. "], "members": [{"member": "BaF₂", "note": "[Ba's share of the crystal] + TMEDA → BaF₂(TMEDA).", "r²SCAN+rVV10": 2.79, "HSE06-D3(BJ)": 2.83, "rev-vdW-DF2": 2.54, "RPBE": 2.14, "ωB97M-V": 2.87}, {"member": "CaF₂", "note": "[Ca's share of the crystal] + TMEDA → CaF₂(TMEDA).", "r²SCAN+rVV10": 2.88, "HSE06-D3(BJ)": 2.83, "rev-vdW-DF2": 2.5, "RPBE": 1.94, "ωB97M-V": 2.84}, {"member": "CdF₂", "note": "[Cd's share of the crystal] + TMEDA → CdF₂(TMEDA).", "r²SCAN+rVV10": 1.64, "HSE06-D3(BJ)": 1.43, "rev-vdW-DF2": 1.11, "RPBE": 0.6, "ωB97M-V": 1.58}, {"member": "PbF₂", "note": "[Pb's share of the crystal] + TMEDA → PbF₂(TMEDA). Its own record lists a doubt.", "r²SCAN+rVV10": 1.1, "HSE06-D3(BJ)": 1.11, "rev-vdW-DF2": 0.99, "RPBE": 0.69, "ωB97M-V": 1.11}, {"member": "SrF₂", "note": "[Sr's share of the crystal] + TMEDA → SrF₂(TMEDA).", "r²SCAN+rVV10": 3.1, "HSE06-D3(BJ)": 3.1, "rev-vdW-DF2": 2.8, "RPBE": 2.35, "ωB97M-V": 3.09}], "agreement": {"margin": 0.03, "all methods but RPBE": {"on_each_member's_sign": {"agree": 5, "disagree": 0}, "on_each_pair's_order": {"agree": 9, "disagree": 1}}, "all methods": {"on_each_member's_sign": {"agree": 5, "disagree": 0}, "on_each_pair's_order": {"agree": 8, "disagree": 2}}, "HSE06-D3(BJ) against r²SCAN+rVV10": {"on_each_member's_sign": {"agree": 5, "disagree": 0}, "on_each_pair's_order": {"agree": 9, "disagree": 0, "too_close_to_tell": 1}, "mean_difference": -0.042, "mean_absolute_difference_as_percent_of_the_mean_size": 2.7, "mean_absolute_difference_in_changes_between_members_as_percent_of_their_mean_size": 10.7}, "rev-vdW-DF2 against r²SCAN+rVV10": {"on_each_member's_sign": {"agree": 5, "disagree": 0}, "on_each_pair's_order": {"agree": 9, "disagree": 1}, "mean_difference": -0.314, "mean_absolute_difference_as_percent_of_the_mean_size": 13.6, "mean_absolute_difference_in_changes_between_members_as_percent_of_their_mean_size": 18.5}, "ωB97M-V against r²SCAN+rVV10": {"on_each_member's_sign": {"agree": 5, "disagree": 0}, "on_each_pair's_order": {"agree": 9, "disagree": 0, "too_close_to_tell": 1}, "mean_difference": -0.004, "mean_absolute_difference_as_percent_of_the_mean_size": 1.7, "mean_absolute_difference_in_changes_between_members_as_percent_of_their_mean_size": 6.3}, "RPBE against r²SCAN+rVV10": {"on_each_member's_sign": {"agree": 5, "disagree": 0}, "on_each_pair's_order": {"agree": 8, "disagree": 2}, "mean_difference": -0.758, "mean_absolute_difference_as_percent_of_the_mean_size": 32.9, "mean_absolute_difference_in_changes_between_members_as_percent_of_their_mean_size": 29.6}}}]}